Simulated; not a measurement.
{"property": "ideal tensile strength", "host": "BN", "host_structure": "zinc-blende", "load": "tension along [1 1 0]", "series": ["Ideal strengths of zinc-blende BN", "The ideal strength of zinc-blende crystals in tension along [1 1 0]"], "definition": "The crystal is stretched along [1 1 0], which is z, with its atoms and the other five stresses relaxed. The x axis is along [0 0 1]. The ideal strength is the first peak of the true stress against the engineering strain, along a path that keeps the cell's periodicity and the symmetry that the load leaves. It is an upper bound for a crystal with no defects, and real ones usually fail far below it.", "method": "r²SCAN, PBEsol and RPBE each relaxed the crystal and followed its own path, in VASP 6.6.1 (a patched build), in a cell of 2 atoms with 21,952 k-points and Gaussian smearing of 0.1 eV. All values are from plane waves to 600 eV and the PAW datasets B_GW and N_GW_new. Stresses were corrected for the basis's Pulay stress. An optimiser of ours relaxed whatever the load's symmetry leaves free, until what was left should change the stress by about 1% or 0.02 GPa, though a point, even the peak, can be some 6% high where the crystal is about to give way. The highest point was then nudged, within that symmetry, and relaxed again more tightly. A fall of under 2% or 0.03 GPa isn't counted as a peak. The peak is the highest calculated point, so its strain can be off by half a step, and its stress can be about 2% low. HSE06 is a single point at r²SCAN's peak, on 512 k-points. Its stress is the slope of its energy along that path, with r²SCAN's change to the finer mesh added, so it only estimates its own peak. The runs had no spin. r²SCAN's path was tested near its highest stress, and further back if it was unstable there. The test took the phonons by finite displacements (Phonopy), at the 16 wavevectors of a supercell of 32 atoms with 216 k-points, and long waves in every direction from the elastic constants under that stress. It misses instabilities at other wavevectors, and any that has healed by that strain. Wavevectors are in the conventional cell's reciprocal vectors. Gaps are those on the k-mesh. There is no spin–orbit coupling, zero-point motion or temperature.", "known_errors": "On the cases calculated so far, the main method missed its check against published measurements, most of them taken from abstracts or at second hand: the limit in tension should be at least the strength of the best whiskers, nanowires and sheets, and was 2.4 times that at the median of 31 axes. But it was over 10% below in 5, mostly fcc metals along [1 1 0], whose measurements are themselves doubtful. Over all, the order was right in 84% of the pairs whose measurements differ by over 30%. In a sample of cases, a finer k-mesh with less smearing moved most peaks by under 1%, but several metals' by up to 7%. Where a curve pauses, the mesh can also decide whether that pause counts as the first peak, and so change the value severalfold. Single points in a second code, our DFT code, on the same structures gave most peak stresses within 2%, and all over 1 GPa within 6%. Where PBEsol's peak was estimated in the same way as HSE06's, as a test, it missed that functional's own by 1% at the median, but by over 10% in a few cases.", "peak_stress_GPa": {"r2SCAN": 86.2, "PBEsol": 89.4, "RPBE": 80.1, "HSE06": 94.5}, "agreement": "The methods span 14.4 GPa, or 16% of their mean size.", "strain_at_the_peak_percent": {"r2SCAN": 22.5, "PBEsol": 22.5, "RPBE": 20.0}, "how_the_path_ends": {"r2SCAN, PBEsol and RPBE": "The stress passes through a smooth peak."}, "earlier_instability": "In r²SCAN the path becomes unstable at about 14.7% strain and 79.3 GPa, which is 92% of its highest stress, by a long elastic wave that runs along about (1, 0, 0) in x, y and z and moves the atoms along (0, 0, 1). Beyond that the crystal would leave this path. It may fail there, or turn into a less symmetric form that carries more, which wasn't followed.", "peak_stress_over_modulus_under_this_load_r2SCAN": 0.093, "unstrained_crystal": {"space_group": "F-43m (216)", "conventional_cell_to_which_the_indices_refer": {"r2SCAN": {"a_ang": 3.61}, "PBEsol": {"a_ang": 3.606}, "RPBE": {"a_ang": 3.643}}, "modulus_under_this_load_from_the_elastic_constants_r2SCAN_GPa": 925, "the_same_from_a_parabola_through_the_path's_first_three_points_r2SCAN_GPa": 923, "structure_r2SCAN": {"cell_ang": [[1.805, -1.276, 1.276], [1.805, 1.276, 1.276], [0.0, 0.0, 2.553]], "atoms_ang": ["B 0.000 0.000 0.000", "N 0.902 0.000 1.276"]}}, "path_r2SCAN": {"columns": ["strain_percent", "stress_GPa", "energy_meV_per_atom", "volume_change_percent", "strain_along_x_percent", "strain_along_y_percent", "the_B–N_bond_that_stretches_most_ang", "gap_eV"], "rows": ["0.0 | 0.02 | 0.0 | 0.0 | 0.0 | 0.0 | 1.563 | 4.98", "1.0 | 8.95 | 1.6 | 0.8 | -0.2 | 0.0 | 1.572 | 4.84", "2.5 | 21.3 | 9.9 | 2.0 | -0.5 | 0.0 | 1.587 | 4.61", "5.0 | 39.0 | 37.6 | 3.9 | -1.0 | 0.0 | 1.612 | 4.22", "7.5 | 53.4 | 79.6 | 5.8 | -1.5 | -0.1 | 1.638 | 3.84", "10.0 | 64.9 | 133.1 | 7.7 | -2.0 | -0.1 | 1.666 | 3.48", "12.5 | 73.7 | 195.4 | 9.6 | -2.4 | -0.2 | 1.694 | 3.15", "15.0 | 80.0 | 264.1 | 11.5 | -2.8 | -0.2 | 1.724 | 2.87", "17.5 | 84.2 | 337.2 | 13.4 | -3.2 | -0.3 | 1.754 | 2.63", "20.0 | 86.2 | 412.5 | 15.3 | -3.6 | -0.3 | 1.785 | 2.45", "22.5 | 86.2 | 488.5 | 17.3 | -3.9 | -0.4 | 1.819 | 2.31", "25.0 | 84.6 | 563.4 | 19.3 | -4.1 | -0.5 | 1.852 | 2.06", "27.5 | 81.2 | 635.8 | 21.3 | -4.4 | -0.5 | 1.888 | 1.87"]}, "tests_of_stability_r2SCAN": {"columns": ["strain_percent", "lowest_phonon", "stiffness_of_the_softest_long_wave_GPa"], "rows": ["10.0 | 15.24 THz at q = (0, 0.5, -0.5) | 213.1", "12.5 | 14.37 THz at q = (0.5, 0.5, 0) | 145.8", "15.0 | 12.16 THz at q = (0.5, 0.5, 0) | -19.3", "17.5 | 9.59 THz at q = (0, 0, 1) | -365.7"]}, "path_PBEsol_strain_percent_and_stress_GPa": "0.0 -0.06; 1.0 8.68; 2.5 20.8; 5.0 38.4; 7.5 52.9; 10.0 64.7; 12.5 74.0; 15.0 80.9; 17.5 85.7; 20.0 88.5; 22.5 89.4; 25.0 88.8; 27.5 86.5", "path_RPBE_strain_percent_and_stress_GPa": "0.0 0.01; 1.0 8.27; 2.5 19.7; 5.0 36.1; 7.5 49.6; 10.0 60.3; 12.5 68.5; 15.0 74.4; 17.5 78.3; 20.0 80.1; 22.5 80.0; 25.0 78.4", "at_the_highest_stress_r2SCAN": {"space_group": "Imm2 (44)", "stresses_xx_yy_zz_yz_xz_xy_GPa_tension_positive": [0.01, -0.03, 86.2, 0.0, 0.0, 0.0], "bonds_in_the_cell_with_their_lengths_unstrained_and_here_ang": ["2 B–N: 1.56 to 1.82", "2 B–N: 1.56 to 1.51"], "structure": {"cell_ang": [[1.735, -1.271, 1.564], [1.735, 1.271, 1.564], [0.0, 0.0, 3.127]], "atoms_ang": ["B -0.031 0.000 0.000", "N 0.898 0.000 1.564"]}}, "gaps_there_on_HSE06's_mesh_eV": {"HSE06": 3.05, "r2SCAN": 2.33}, "run_times": ["r²SCAN relaxation of the crystal, in VASP (2 atoms): 62 s on 16 vCPUs (AMD EPYC).", "r²SCAN relaxations along the path, in VASP (2 atoms): 1,106 s on 16 vCPUs (Intel Xeon).", "HSE06 single point at the peak, in VASP (2 atoms): 196 s on 32 vCPUs (AMD EPYC).", "r²SCAN single point at the peak, in VASP (2 atoms): 9 s on 16 vCPUs (Intel Xeon).", "r²SCAN phonons and stiffness of the unstrained crystal, in VASP (32 atoms): 944 s on 32 vCPUs (Intel Xeon).", "r²SCAN phonons and stiffness of the strained crystal, in VASP, 4 runs (32 atoms): 1,228 to 1,465 s each on 32 vCPUs (AMD EPYC, Intel Xeon).", "PBEsol relaxation of the crystal, in VASP (2 atoms): 21 s on 16 vCPUs (AMD EPYC).", "PBEsol relaxations along the path, in VASP (2 atoms): 409 s on 16 vCPUs (AMD EPYC).", "RPBE relaxation of the crystal, in VASP (2 atoms): 31 s on 16 vCPUs (AMD EPYC).", "RPBE relaxations along the path, in VASP (2 atoms): 643 s on 16 vCPUs (AMD EPYC)."]}